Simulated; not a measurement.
{"formula": "Sr8Sb5At", "space_group": "I-4", "property": "relaxed structure and formation energy", "method": {"name": "r²SCAN+rVV10", "program": "our DFT code", "known_error": "On compounds with a large volume per atom in our tests, it missed measured formation enthalpies by 0.06 eV per atom and volumes by 1.7% on average."}, "notes": ["A learned potential took the relaxation's first steps, and DFT finished it. No distortion of lower symmetry was looked for, except any that an order of spins or orbitals brings, so the crystal may be unstable against one.", "The values with spin–orbit coupling rest on a further run, with no atom moved. All the others leave it out. In our tests on six compounds, our DFT code and VASP differed by 0.01 eV per atom on average in the coupling's effect on the formation energy.", "The hull is built from a list of measured and predicted phases of these elements, in the same method. Most of those were relaxed by a learned potential and then loosely by DFT, which in a few left the potential's cell as it was.", "A label such as Sr1 counts that element's sites, in the structure's order.", "Our list of phases has no other structure of this formula, so none was compared.", "Nearly all the compounds of At from which the hull is built are copies of like elements' compounds, so a missing competing phase is likelier than usual.", "Spin–orbit coupling, left out unless a result names it, is strong in At. In our r²SCAN tests it raised four astatides' formation energies by 0.2 eV per At atom, lowered KAtF₄'s by as much, and narrowed the astatides' gaps by up to 0.9 eV.", "Astatine has no stable isotope, so this crystal is radioactive.", "The gap in r²SCAN+rVV10 is typically 20 to 30% too narrow, by our tests.", "With spin–orbit coupling a gap in r²SCAN+rVV10 is usually too narrow, so it needn't be nearer the real one than the gap without."], "values": {"formation_energy_eV_per_atom": -1.351, "energy_above_hull_meV_per_atom": 0, "band_gap_eV": 1.51, "gap_is_direct": true, "least_direct_gap_eV": 1.51, "density_g_per_cm3": 5.02, "volume_Å3_per_atom": 35.91, "magnetic_order": "none", "formation_energy_with_spin_orbit_eV_per_atom": -1.335, "band_gap_with_spin_orbit_eV": 1.33, "least_direct_gap_with_spin_orbit_eV": 1.33, "dimensions_of_bonding": 3, "is_polar": false, "nearest_neighbours_Å": {"Sr–Sb": 3.26, "Sr–At": 3.5}, "neighbours": {"Sr1": "5 Sb at 3.26 to 3.70 Å, 4 Sr at 3.75 to 4.11 Å and 1 At at 3.75 Å", "Sr2": "5 Sb at 3.31 to 3.56 Å, 1 At at 3.50 Å and 4 Sr at 3.62 to 4.11 Å", "Sb1": "8 Sr (4 at 3.30 and 4 at 3.53 Å)", "Sb2": "8 Sr at 3.26 to 3.70 Å", "At": "8 Sr (4 at 3.50 and 4 at 3.75 Å)"}, "lowest_mixture_of_other_formulas": [{"formula": "Sr3Sb2", "space_group": "Pnma", "share_of_atoms": 0.714, "formation_energy_eV_per_atom": -1.257, "structure_is_by_analogy": true}, {"formula": "Sr2SbAt", "space_group": "C2/c", "share_of_atoms": 0.286, "formation_energy_eV_per_atom": -1.484, "structure_is_by_analogy": true}], "energy_above_that_mixture_meV_per_atom": -29}, "structure": {"cell": {"a": 10.033, "c": 9.988}, "sites": [["Sr", "8g", 0.0739, 0.3137, 0.9325], ["Sr", "8g", 0.0764, 0.1634, 0.303], ["Sb", "2a", 0, 0, 0], ["Sb", "8g", 0.1327, 0.2488, 0.6181], ["At", "2c", 0, 0.5, 0.25]], "relaxed_in": "r²SCAN+rVV10", "before_relaxation": {"source": "a guess, made by putting other elements into another crystal's structure, with its cell estimated from like compounds, by learned potentials and a fit to DFT's volumes", "space_group": "I-4", "cell": {"a": 10.069, "c": 10.052}, "sites": [["Sr", "8g", 0.0743, 0.3124, 0.931], ["Sr", "8g", 0.0766, 0.1621, 0.3027], ["Sb", "2a", 0, 0, 0], ["Sb", "8g", 0.1332, 0.2487, 0.617], ["At", "2c", 0, 0.5, 0.25]]}}, "notes_on_the_results": {"notes": ["The formation energy is relative to fcc Sr (ferromagnetic in r²SCAN+rVV10, unlike the real metal; the moments lower that metal by about 8 meV per Sr atom), rhombohedral Sb and solid At₂ (a calculated form, as the solid has never been made).", "The relaxed crystal is itself among the listed phases, one built by analogy with a form of Sr₈Sb₅I.", "No moments survive from a start with parallel spins.", "The band gap is direct, at Γ."]}, "run_times": {"relaxation_and_ground_state": ["The learned potential PET-MAD, first guess at the structure, which DFT may not use (14 atoms): 19 s on 4 vCPUs (Intel Xeon).", "Our DFT code, r²SCAN+rVV10 single point, 2 runs (14 atoms): 31 s (16 k-points) and 1.8 min (3×3×3 k-mesh, spin-polarised) on 4 vCPUs (Intel Xeon).", "Our DFT code, r²SCAN+rVV10 relaxation, 2 runs (14 atoms): 34 s (72 k-points, 2 steps) and 98 s (3×3×3 k-mesh, 8 steps) on 16 vCPUs (Intel Xeon).", "Our DFT code, r²SCAN+rVV10 single point with band energies (14 atoms, 3×3×3 k-mesh, bands at 27 k-points): 55 s on 16 vCPUs (Intel Xeon).", "Our DFT code, r²SCAN+rVV10 single point with band energies (14 atoms, 3×3×3 k-mesh, bands at 3 k-points): 47 s on 4 vCPUs (Intel Xeon).", "Our DFT code, r²SCAN+rVV10+SOC single point with band energies, 2 runs (14 atoms, 16 k-points): 1.7 min (bands at 8 k-points) and 7.7 min (with a search for the band edges over many further k-points) on 16 vCPUs (Intel Xeon).", "Together these used 3.6 vCPU-hours."]}}